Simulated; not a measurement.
{"formula": "Mg13Mn", "space_group": "C2/m", "property": "orbital make-up of the electronic states", "method": {"name": "r²SCAN, with Löwdin's projections of the states", "program": "our DFT code", "known_error": "In our tests on 61 crystals, our DFT code and VASP agreed within 0.05 eV on a centre and 1 point on a share nine times in ten, but another choice of orbitals often changes a share by 10 to 60% of itself, and typically moves a centre by 0.1 eV, or by 0.3 for an early metal's d and 0.7 for a metal's p."}, "notes": ["Our DFT code projects the states on free atoms' orbitals, made orthogonal by Löwdin's method, and our own script averages over energy, so counts and shares are approximate.", "A shell's centre is the mean energy of the middle 80% of its filled states, over all its element's atoms, and its marks are the means around their 10% and 90% points. Its count includes its share of the bonds, so a formally empty shell has one too.", "Energies are from the Fermi level, and states are counted down to −12 eV. A shell may have gaps between its marks, so its centre is a mean and needn't be a level. Weight in a distant band can pull a mark far out, and the centre too.", "Densities of states are of both spins, and are converged to about 5%, except beside narrow peaks and in dips. Those at the Fermi level are averaged over about 0.1 eV, so beside a steep edge they take in its tail.", "The remaining notes are on the crystal's structure and ground state.", "r²SCAN can give a metal moments that are too large, or that the real one lacks, and can choose the wrong order."], "caution": "Some of these results are doubtful; see the notes after them.", "structure": {"cell": {"a": 12.634, "b": 8.781, "c": 5.722, "beta": 101.84}, "sites": [["Mg", "2a", 0, 0, 0], ["Mg", "4i", 0.2168, 0, 0.367], ["Mg", "4i", 0.3894, 0, 0.0925], ["Mg", "8j", 0.0796, 0.2964, 0.3166], ["Mg", "8j", 0.1734, 0.1729, 0.81], ["Mn", "2c", 0, 0, 0.5]], "relaxed_in": "r²SCAN", "starting_structure": "a guess, made by putting other elements into another crystal's structure, and relaxing or resizing it with learned potentials"}, "values": {"filled_shells": {"Mn 3d": {"electrons_per_atom": 5.8, "centre_eV": -3.21, "lower_mark_eV": -3.8, "upper_mark_eV": -1.0}}, "states_at_the_fermi_level_per_eV_per_atom": 0.4, "mean_states_per_eV_per_atom_in_ranges_from_the_fermi_level": {"−1.5 to 0 eV": 0.41, "−0.3 to 0 eV": 0.41, "0 to 0.3 eV": 0.42, "0 to 1.5 eV": 0.46}, "shares_at_the_fermi_level_percent": {"Mn 3d": 16, "the rest": 84}, "states_at_the_fermi_level_per_eV_per_atom_of_its_element": {"Mn 3d": 0.9}}, "ground_state": {"method": "r²SCAN", "program": "our DFT code", "energy_above_hull_meV_per_atom": 35, "magnetic_order": "antiferromagnetic"}, "notes_on_the_results": {"notes": ["Within 1.5 eV of the Fermi level the density of states, per eV and atom and averaged over about 0.1 eV, is highest (0.53) at the upper end of that range. Within 1.5 eV of the Fermi level it is lowest (0.38) at −0.75 eV.", "The rest of the states lies in shells that aren't named, such as most elements' outer s, or in no orbital, as between the atoms. At the Fermi level it is so large that the named shells are a poor description. Most metals' empty p shells aren't projected on, so their neighbours' counts and shares take in part of that weight."]}, "run_times": {"this_property": ["Our DFT code, r²SCAN single point with density of states (28 atoms, 100 k-points, 486-point k-mesh for the density of states, spin-polarised): 2.6 min on 16 vCPUs (AMD EPYC)."]}}